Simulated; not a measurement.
{"series": "Clusters of 6 atoms on bare TaC(100)", "what_changes": "the metal", "about": "These values are gathered from the members' own records, and the series may have further members that aren't given here. A pair of members is compared in the methods that have both. The methods disagree on it if two put it in opposite orders, each by more than any stated margin, and it's otherwise too close to tell if one is within that margin. Signs are counted likewise. A percentage is null where the mean size is within the margin. Agreement between methods doesn't show that they're right.", "quantities": [{"quantity": "heaped less flat, for the whole cluster (positive if flat is lower), in eV", "methods_and_checks": ["Slab DFT in our DFT code, on the lowest flat and heaped clusters that a search with learned potentials and DFT found. Each semilocal method relaxed those, and any hybrid's or VASP's values are single points. A positive binding is a gain. One that breaks or much stretches a bond of the slab counts as reacted, and is used only where no other was found, or where most clusters react. A cluster is heaped if an atom sits on top of others, or stands over 1.2 Å above one and clearly further from the slab, so an upright one counts. Any other is called flat, and can be tilted, puckered or even three-dimensional. Either may be a saddle. This method missed our own marks against measurements. In r²SCAN+rVV10, dimers' binding on metals had a median error of 47% (0.09 eV; always guessing the measured median gives 34%), too strong in 6 of 14, with the right sign in 10 of 11 changes over 0.1 eV. Lone atoms' binding, nearly all on metals, had a median error of 26% (0.53 eV; always guessing the measured median gives 15%), too strong in 21 of 26, with the right sign in 48 of 62 changes over 0.1 eV. Whether the flat cluster of six is the lower gave the observed wetting in 50 of 59 pairs, and wrongly said 'wets' in 9 and 'does not wet' in 0, while guessing that metals alone are wetted gets 50. No nitride, silica or passivated face was among these. The search can miss a form's lowest cluster, and the slab, its mesh or a sheet's cell can be too small. A search of twice the effort from another seed, on 25 random pairs whose surface mostly stays intact, ended over 0.1 eV lower for 8 of 129 structures and as much higher for 1 (by at most 1.2 eV, or 11% of that one's binding against free atoms). It found 6 forms that the first hadn't, and missed 3. With a denser mesh (and a metal one layer thicker) or a wider sheet, the binding per atom of 12 clusters of four against free atoms moved by at most 0.09 eV (2%). Heaped less flat moved by at most 0.11 eV (10% of its mean size), but for one case whose new search missed the lowest heap, by 2.0 eV."], "members": [{"member": "Ag", "r²SCAN+rVV10": 0.01, "RPBE": 0.09, "PBEsol": -0.1}, {"member": "Al", "note": "Its own record lists doubts.", "r²SCAN+rVV10": 0.08, "RPBE": -0.05, "PBEsol": 0.16}, {"member": "Au", "note": "Its own record lists doubts.", "r²SCAN+rVV10": 0.18, "RPBE": 0.31, "PBEsol": -0.09}, {"member": "Bi", "r²SCAN+rVV10": -0.08, "RPBE": -0.29, "PBEsol": -0.35}, {"member": "Co", "note": "Its own record lists doubts.", "r²SCAN+rVV10": -0.03, "RPBE": -0.45}, {"member": "Cu", "r²SCAN+rVV10": -0.28, "RPBE": -0.42, "PBEsol": -0.17}, {"member": "Fe", "note": "Its own record lists doubts.", "r²SCAN+rVV10": 0.16, "RPBE": -0.01}, {"member": "In", "note": "Its own record lists doubts.", "r²SCAN+rVV10": 0.36, "RPBE": 0.26, "PBEsol": 0.31}, {"member": "Ir", "note": "Its own record lists doubts.", "r²SCAN+rVV10": -0.27, "RPBE": -0.46, "PBEsol": -0.1}, {"member": "Mg", "note": "Its own record lists doubts.", "r²SCAN+rVV10": 1.38, "RPBE": 1.04, "PBEsol": 1.28}, {"member": "Mn", "r²SCAN+rVV10": 0.32, "RPBE": 0.02, "PBEsol": 0.25}, {"member": "Mo", "note": "Its own record lists doubts.", "r²SCAN+rVV10": 1.01, "RPBE": 0.74, "PBEsol": 1.01}, {"member": "Nb", "note": "Its own record lists doubts.", "r²SCAN+rVV10": 1.13, "RPBE": 0.97, "PBEsol": 1.19}, {"member": "Ni", "r²SCAN+rVV10": 0.29, "RPBE": 0.19}, {"member": "Pd", "note": "Its own record lists doubts.", "r²SCAN+rVV10": 0.21, "RPBE": 0.03, "PBEsol": 0.28}, {"member": "Pt", "note": "Its own record lists doubts.", "r²SCAN+rVV10": -0.22, "RPBE": -0.43, "PBEsol": -0.1}, {"member": "Re", "r²SCAN+rVV10": 0.14, "RPBE": 0.01, "PBEsol": 0.36}, {"member": "Rh", "note": "Its own record lists doubts.", "r²SCAN+rVV10": 0.29, "RPBE": 0.16, "PBEsol": 0.36}, {"member": "Ru", "note": "Its own record lists doubts.", "r²SCAN+rVV10": 0.12, "RPBE": 0.07, "PBEsol": 0.39}, {"member": "Sb", "r²SCAN+rVV10": 0.68, "RPBE": 0.27, "PBEsol": 0.87}, {"member": "Sn", "note": "Its own record lists doubts.", "r²SCAN+rVV10": 0.59, "RPBE": 0.5, "PBEsol": 0.65}, {"member": "Ta", "note": "Its own record lists doubts.", "r²SCAN+rVV10": 1.25, "RPBE": 1.13, "PBEsol": 1.38}, {"member": "Ti", "r²SCAN+rVV10": 1.19, "RPBE": 0.68, "PBEsol": 0.73}, {"member": "W", "note": "Its own record lists doubts.", "r²SCAN+rVV10": 0.63, "RPBE": 0.4, "PBEsol": 0.68}, {"member": "Zn", "note": "Its own record lists doubts.", "r²SCAN+rVV10": 0.22, "RPBE": 0.15, "PBEsol": 0.15}], "agreement": {"margin": 0.05, "RPBE against r²SCAN+rVV10": {"on_each_member's_sign": {"agree": 18, "disagree": 0, "too_close_to_tell": 7}, "on_each_pair's_order": {"agree": 250, "disagree": 13, "too_close_to_tell": 37}, "mean_difference": -0.178, "mean_absolute_difference_as_percent_of_the_mean_size": 43.8, "mean_absolute_difference_in_changes_between_members_as_percent_of_their_mean_size": 29.2}, "PBEsol against r²SCAN+rVV10": {"on_each_member's_sign": {"agree": 20, "disagree": 1, "too_close_to_tell": 1}, "on_each_pair's_order": {"agree": 190, "disagree": 16, "too_close_to_tell": 25}, "mean_difference": 0.00909, "mean_absolute_difference_as_percent_of_the_mean_size": 28.2, "mean_absolute_difference_in_changes_between_members_as_percent_of_their_mean_size": 33.2}}}, {"quantity": "binding per atom, against lone adatoms, in eV", "methods_and_checks": ["Slab DFT in our DFT code, on the lowest flat and heaped clusters that a search with learned potentials and DFT found. Each semilocal method relaxed those, and any hybrid's or VASP's values are single points. A positive binding is a gain. One that breaks or much stretches a bond of the slab counts as reacted, and is used only where no other was found, or where most clusters react. A cluster is heaped if an atom sits on top of others, or stands over 1.2 Å above one and clearly further from the slab, so an upright one counts. Any other is called flat, and can be tilted, puckered or even three-dimensional. Either may be a saddle. This method missed our own marks against measurements. In r²SCAN+rVV10, dimers' binding on metals had a median error of 47% (0.09 eV; always guessing the measured median gives 34%), too strong in 6 of 14, with the right sign in 10 of 11 changes over 0.1 eV. Lone atoms' binding, nearly all on metals, had a median error of 26% (0.53 eV; always guessing the measured median gives 15%), too strong in 21 of 26, with the right sign in 48 of 62 changes over 0.1 eV. Whether the flat cluster of six is the lower gave the observed wetting in 50 of 59 pairs, and wrongly said 'wets' in 9 and 'does not wet' in 0, while guessing that metals alone are wetted gets 50. No nitride, silica or passivated face was among these. The search can miss a form's lowest cluster, and the slab, its mesh or a sheet's cell can be too small. A search of twice the effort from another seed, on 25 random pairs whose surface mostly stays intact, ended over 0.1 eV lower for 8 of 129 structures and as much higher for 1 (by at most 1.2 eV, or 11% of that one's binding against free atoms). It found 6 forms that the first hadn't, and missed 3. With a denser mesh (and a metal one layer thicker) or a wider sheet, the binding per atom of 12 clusters of four against free atoms moved by at most 0.09 eV (2%). Heaped less flat moved by at most 0.11 eV (10% of its mean size), but for one case whose new search missed the lowest heap, by 2.0 eV."], "members": [{"member": "Ag", "r²SCAN+rVV10": 0.69, "RPBE": 0.43, "PBEsol": 0.68}, {"member": "Al", "note": "Its own record lists doubts.", "r²SCAN+rVV10": 0.32, "RPBE": 0.34, "PBEsol": 0.36}, {"member": "Au", "note": "Its own record lists doubts.", "r²SCAN+rVV10": 0.37, "RPBE": 0.13, "PBEsol": 0.42}, {"member": "Bi", "r²SCAN+rVV10": -0.21, "RPBE": -0.12, "PBEsol": -0.15}, {"member": "Co", "note": "Its own record lists doubts.", "r²SCAN+rVV10": 0.99, "RPBE": 0.89}, {"member": "Cu", "r²SCAN+rVV10": 0.89, "RPBE": 0.75, "PBEsol": 0.83}, {"member": "Fe", "note": "Its own record lists doubts.", "r²SCAN+rVV10": 0.74, "RPBE": 0.8}, {"member": "In", "note": "Its own record lists doubts.", "r²SCAN+rVV10": 0.34, "RPBE": 0.31, "PBEsol": 0.34}, {"member": "Ir", "note": "Its own record lists doubts.", "r²SCAN+rVV10": 0.84, "RPBE": 0.69, "PBEsol": 0.86}, {"member": "Mg", "note": "Its own record lists doubts.", "r²SCAN+rVV10": 0.71, "RPBE": 0.67, "PBEsol": 0.67}, {"member": "Mn", "r²SCAN+rVV10": 0.82, "RPBE": 0.83, "PBEsol": 1.0}, {"member": "Mo", "note": "Its own record lists doubts.", "r²SCAN+rVV10": 1.66, "RPBE": 1.63, "PBEsol": 1.86}, {"member": "Nb", "note": "Its own record lists doubts.", "r²SCAN+rVV10": 1.59, "RPBE": 1.57, "PBEsol": 1.76}, {"member": "Ni", "r²SCAN+rVV10": 0.8, "RPBE": 0.68}, {"member": "Pd", "note": "Its own record lists doubts.", "r²SCAN+rVV10": 0.55, "RPBE": 0.38, "PBEsol": 0.56}, {"member": "Pt", "note": "Its own record lists doubts.", "r²SCAN+rVV10": 0.59, "RPBE": 0.45, "PBEsol": 0.62}, {"member": "Re", "r²SCAN+rVV10": 1.94, "RPBE": 1.87, "PBEsol": 2.09}, {"member": "Rh", "note": "Its own record lists doubts.", "r²SCAN+rVV10": 0.53, "RPBE": 0.39, "PBEsol": 0.56}, {"member": "Ru", "note": "Its own record lists doubts.", "r²SCAN+rVV10": 0.86, "RPBE": 0.72, "PBEsol": 0.92}, {"member": "Sb", "r²SCAN+rVV10": -0.27, "RPBE": -0.19, "PBEsol": -0.27}, {"member": "Sn", "note": "Its own record lists doubts.", "r²SCAN+rVV10": -0.01, "RPBE": 0.03, "PBEsol": 0.06}, {"member": "Ta", "note": "Its own record lists doubts.", "r²SCAN+rVV10": 1.86, "RPBE": 1.8, "PBEsol": 1.97}, {"member": "Ti", "r²SCAN+rVV10": 1.0, "RPBE": 0.98, "PBEsol": 1.09}, {"member": "W", "note": "Its own record lists doubts.", "r²SCAN+rVV10": 2.17, "RPBE": 2.05, "PBEsol": 2.24}, {"member": "Zn", "note": "Its own record lists doubts.", "r²SCAN+rVV10": 0.61, "RPBE": 0.35, "PBEsol": 0.58}], "agreement": {"margin": 0.04, "RPBE against r²SCAN+rVV10": {"on_each_member's_sign": {"agree": 24, "disagree": 0, "too_close_to_tell": 1}, "on_each_pair's_order": {"agree": 269, "disagree": 6, "too_close_to_tell": 25}, "mean_difference": -0.078, "mean_absolute_difference_as_percent_of_the_mean_size": 11.9, "mean_absolute_difference_in_changes_between_members_as_percent_of_their_mean_size": 16.7}, "PBEsol against r²SCAN+rVV10": {"on_each_member's_sign": {"agree": 21, "disagree": 0, "too_close_to_tell": 1}, "on_each_pair's_order": {"agree": 217, "disagree": 1, "too_close_to_tell": 13}, "mean_difference": 0.0545, "mean_absolute_difference_as_percent_of_the_mean_size": 7.9, "mean_absolute_difference_in_changes_between_members_as_percent_of_their_mean_size": 10.9}}}, {"quantity": "energy per atom over the bulk metal, in eV", "methods_and_checks": ["Slab DFT in our DFT code, on the lowest flat and heaped clusters that a search with learned potentials and DFT found. Each semilocal method relaxed those, and any hybrid's or VASP's values are single points. A positive binding is a gain. One that breaks or much stretches a bond of the slab counts as reacted, and is used only where no other was found, or where most clusters react. A cluster is heaped if an atom sits on top of others, or stands over 1.2 Å above one and clearly further from the slab, so an upright one counts. Any other is called flat, and can be tilted, puckered or even three-dimensional. Either may be a saddle. This method missed our own marks against measurements. In r²SCAN+rVV10, dimers' binding on metals had a median error of 47% (0.09 eV; always guessing the measured median gives 34%), too strong in 6 of 14, with the right sign in 10 of 11 changes over 0.1 eV. Lone atoms' binding, nearly all on metals, had a median error of 26% (0.53 eV; always guessing the measured median gives 15%), too strong in 21 of 26, with the right sign in 48 of 62 changes over 0.1 eV. Whether the flat cluster of six is the lower gave the observed wetting in 50 of 59 pairs, and wrongly said 'wets' in 9 and 'does not wet' in 0, while guessing that metals alone are wetted gets 50. No nitride, silica or passivated face was among these. The search can miss a form's lowest cluster, and the slab, its mesh or a sheet's cell can be too small. A search of twice the effort from another seed, on 25 random pairs whose surface mostly stays intact, ended over 0.1 eV lower for 8 of 129 structures and as much higher for 1 (by at most 1.2 eV, or 11% of that one's binding against free atoms). It found 6 forms that the first hadn't, and missed 3. With a denser mesh (and a metal one layer thicker) or a wider sheet, the binding per atom of 12 clusters of four against free atoms moved by at most 0.09 eV (2%). Heaped less flat moved by at most 0.11 eV (10% of its mean size), but for one case whose new search missed the lowest heap, by 2.0 eV."], "members": [{"member": "Ag", "r²SCAN+rVV10": 0.66, "RPBE": 0.42, "PBEsol": 0.59}, {"member": "Al", "note": "Its own record lists doubts.", "r²SCAN+rVV10": 0.07, "RPBE": 0.16, "PBEsol": 0.07}, {"member": "Au", "note": "Its own record lists doubts.", "r²SCAN+rVV10": 0.53, "RPBE": 0.26, "PBEsol": 0.49}, {"member": "Co", "note": "Its own record lists doubts.", "r²SCAN+rVV10": 0.92, "RPBE": 0.8}, {"member": "Cu", "r²SCAN+rVV10": 0.69, "RPBE": 0.53, "PBEsol": 0.64}, {"member": "Fe", "note": "Its own record lists doubts.", "r²SCAN+rVV10": 0.95, "RPBE": 0.86}, {"member": "Ir", "note": "Its own record lists doubts.", "r²SCAN+rVV10": 1.06, "RPBE": 0.84, "PBEsol": 1.06}, {"member": "Mg", "note": "Its own record lists doubts.", "r²SCAN+rVV10": -0.18, "RPBE": 0.01, "PBEsol": -0.16}, {"member": "Mo", "note": "Its own record lists doubts.", "r²SCAN+rVV10": 1.32, "RPBE": 1.22, "PBEsol": 1.27}, {"member": "Nb", "note": "Its own record lists doubts.", "r²SCAN+rVV10": 0.84, "RPBE": 0.85, "PBEsol": 0.86}, {"member": "Ni", "r²SCAN+rVV10": 0.65, "RPBE": 0.46}, {"member": "Pd", "note": "Its own record lists doubts.", "r²SCAN+rVV10": 0.27, "RPBE": 0.08, "PBEsol": 0.17}, {"member": "Pt", "note": "Its own record lists doubts.", "r²SCAN+rVV10": 0.45, "RPBE": 0.23, "PBEsol": 0.4}, {"member": "Re", "r²SCAN+rVV10": 1.7, "RPBE": 1.55, "PBEsol": 1.63}, {"member": "Rh", "note": "Its own record lists doubts.", "r²SCAN+rVV10": 0.53, "RPBE": 0.36, "PBEsol": 0.52}, {"member": "Ru", "note": "Its own record lists doubts.", "r²SCAN+rVV10": 1.2, "RPBE": 1.04, "PBEsol": 1.18}, {"member": "Ta", "note": "Its own record lists doubts.", "r²SCAN+rVV10": 1.22, "RPBE": 1.19, "PBEsol": 1.18}, {"member": "Ti", "r²SCAN+rVV10": 0.31, "RPBE": 0.48, "PBEsol": 0.41}, {"member": "W", "note": "Its own record lists doubts.", "r²SCAN+rVV10": 1.9, "RPBE": 1.74, "PBEsol": 1.77}, {"member": "Zn", "note": "Its own record lists doubts.", "r²SCAN+rVV10": 0.37, "RPBE": 0.3, "PBEsol": 0.35}], "agreement": {"margin": 0.04, "RPBE against r²SCAN+rVV10": {"on_each_member's_sign": {"agree": 19, "disagree": 0, "too_close_to_tell": 1}, "on_each_pair's_order": {"agree": 167, "disagree": 8, "too_close_to_tell": 15}, "mean_difference": -0.104, "mean_absolute_difference_as_percent_of_the_mean_size": 19.0, "mean_absolute_difference_in_changes_between_members_as_percent_of_their_mean_size": 23.7}, "PBEsol against r²SCAN+rVV10": {"on_each_member's_sign": {"agree": 17, "disagree": 0}, "on_each_pair's_order": {"agree": 130, "disagree": 1, "too_close_to_tell": 5}, "mean_difference": -0.03, "mean_absolute_difference_as_percent_of_the_mean_size": 5.9, "mean_absolute_difference_in_changes_between_members_as_percent_of_their_mean_size": 8.9}}}]}